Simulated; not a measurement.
{"material": "Cmc2₁ WP₂(010) on R-3m AgScO₂(01-12)", "family": "metals on semiconductors and insulators", "design": {"substrate": "AgScO2", "film": "WP2", "fit": 1}, "method": "One abrupt interface between two stoichiometric slabs in vacuum, at 0 K, with the film strained to the substrate. Indices are on the axes of each space group's standard setting. Each crystal was relaxed beforehand in r²SCAN+rVV10 in VASP. The learned potential PET-MAD ranked its faces and endings, and with D3 chose the arrangement, and but for magnetic metals and some other magnets set the film's thinning and inner displacements and each slab's far face, which DFT holds as they are. r²SCAN+rVV10 in our DFT code (PAW, 480 eV, dipole correction) relaxed up to 6 Å on each side of the interface, and the same atoms of each slab alone, for up to three pairs of endings. The values are those of the pair with the highest work of separation less the cost of its two cuts, which is the potential's less what the bare slabs gain in DFT. Band edges are those of the unstrained bulk crystals in HSE06, plus any spin–orbit shift from r²SCAN in VASP, lined up by the atoms' potentials in each slab's middle, and followed to the interface along any field there.", "check_against_measurements": {"summary": "The barriers were compared with published measurements on 249 pairs, whatever face was measured and with a pair's two barriers related by its measured gap, and were 0.45 eV off for electrons and 0.53 for holes (root mean square), with the largest misses on wide gaps. Their differences between two substrates under one metal beat predicting none, though for electrons only narrowly without the gaps of over 5 eV, but those between two metals on one substrate didn't: they were 0.44 eV off against 0.38, though 70% of those measured at 0.2 eV or more had the right sign. The works were compared with those of 62 pairs, mostly from liquid drops on ceramics or glass and then raised by 28% (the median by which the solid metals' calculated surface energies exceed their liquids' measured surface tensions), and were 0.76 J/m² too high on average, most of all on nitrides, SiC and diamond, and their differences were worse than predicting none (1.04 against 0.54 J/m²). The dipole is unchecked. Where two metals' barriers were calculated to differ by 0.65 eV or more, the measured difference was typically a third of that, so a ranking of metals is the calculation's, and may not hold in real contacts. The 25 electron barriers that were calculated at 0.6 eV or less, with 1.5 eV or more for holes, were 0.5 eV too low on average. About a fifth of the library was added after this comparison: most of its magnets, ordered alloys and semimetals, every crystal of over 24 atoms, and those with Pr, Nd or a noble gas. Eleven electron barriers with those metals, seven of them Cr's, were then 0.77 eV off, or 0.43 without Cr on BN, which was 2.2 eV too low. Three more were stopped unfinished.", "properties": {"electron barrier": {"bar": "missed, with an error in a change of substrate of 0.63 eV, against a bar of 0.40 and 1.31 for predicting no change", "least_change_taken_as_resolved": "0.65 eV"}, "hole barrier": {"bar": "missed, with an error in a change of substrate of 0.80 eV, against a bar of 0.40 and 1.71 for predicting no change", "least_change_taken_as_resolved": "0.8 eV"}}, "failed": {"a barrier's change between two metals on one substrate": "an error of 0.44 eV, against a bar of 0.40 and 0.38 for predicting no change", "work of separation": "an error in a change of 1.04 J/m², against a bar of 0.45 and 0.54 for predicting no change"}}, "known_limit": "Against measurements of liquid metals on crystals with a gap, this method's works of separation did worse than predicting no change. They are those of ideal, clean faces, and can be many times the measured ones, above all on diamond, SiC and nitrides. Our DFT code often warns that a k-mesh, which is shifted off Γ, lacks the crystal's symmetry. For 107 bulk crystals with that warning, the HSE06 gaps were within 0.1 eV of VASP's. Its effect on the slabs is untested.", "warnings": ["Nothing tests how far the two crystals would react in time, or whether this interface could be grown. Other faces, endings or oxygen contents can give very different values."], "caution": "Some of these results are doubtful; see the notes after them.", "substrate": {"formula": "AgScO2", "space_group": "R-3m", "lattice_lengths_A": [3.199, 3.199, 18.572], "face": "(01-12)", "cells_in_the_ending": 1, "outer_planes_before_relaxing": "O, AgSc at 0.6 Å, O at 1.2 Å, O at 2.7 Å", "on_the_relaxed_bare_face": "each element's outermost atom lies at a depth of 0.0 Å for O, 0.6 Å for Sc and 0.6 Å for Ag", "hse06_gap_eV": 3.52, "r2scan_rvv10_gap_without_spin_orbit_coupling_eV": 2.52, "spin_orbit_coupling_included": true, "bare_ionisation_energy_eV": 6.1, "bare_electron_affinity_eV": 2.58}, "film": {"formula": "WP2", "space_group": "Cmc2_1", "lattice_lengths_A": [3.172, 11.144, 4.972], "face": "(010)", "cells_in_the_ending": 1, "outer_planes_before_relaxing": "P, WP at 1.3 Å", "on_the_relaxed_bare_face": "each element's outermost atom lies at a depth of 0.0 Å for P and 1.4 Å for W", "note": "The lattice lengths are the unstrained crystal's, and the bare levels the strained film's.", "bare_work_function_eV": 5.09}, "fit": "4 cells of WP₂(010) on 3 of AgScO₂(01-12), with [100] along [01-1-1], in 62.0 Å² and 156 atoms; the film is strained by +1.8% and −3.5% in the plane and +0.4% along its normal", "values": {"electron_barrier_eV": 1.11, "hole_barrier_eV": 2.41, "work_of_separation_J_per_m2": 0.74, "shortest_distance_across_A": 1.59, "interface_dipole_eV": 1.4}, "standard_errors": {}, "definitions": {"electron_barrier_eV": "The substrate's conduction edge less the Fermi level.", "hole_barrier_eV": "The Fermi level less the substrate's valence edge.", "work_of_separation_J_per_m2": "The energy to part the interface into two relaxed slabs, with the film still strained.", "shortest_distance_across_A": "The shortest distance between an atom of the substrate and one of the film.", "interface_dipole_eV": "How far joining raises the film's levels against the substrate's, from where a common vacuum level puts them."}, "search": ["the learned potential PET-MAD, with D3's dispersion, relaxed 32 placings, and has a work of separation of 0.88 J/m² for this one", "AgScO₂ ends, before relaxing and in one cell of its face, in O, AgSc at 0.6 Å, O at 1.2 Å, O at 2.7 Å", "WP₂ ends, before relaxing and in one cell of its face, in P, WP at 1.3 Å"], "other_endings": [], "bonding": "shortest distance across 1.59 Å (P–O, the film's atom first); contacts within 1.17 times their covalent radii and 0.7 Å of both atoms' shortest: P–O 1.6 per nm² at 1.59 Å, P–Ag 3.2 per nm² at 2.34–2.92 Å, P–Sc 1.6 per nm² at 2.74 Å", "structure": {"cell_A": [[0.0, 6.46, 0.0], [-9.598, 0.0, 0.0], [0.0, 0.0, 48.0]], "symbols": "O Ag Sc O O Ag Sc O O Ag Sc O O Ag Sc O O Ag Sc O O Ag Sc O O Ag Sc O O Ag Sc O O Ag Sc O O Ag Sc O O Ag Sc O O Ag Sc O O Ag Sc O O Ag Sc O O Ag Sc O O Ag Sc O O Ag Sc O O Ag Sc O O Ag Sc O O Ag Sc O O Ag Sc O P W P P W P P W P P W P P W P P W P P W P P W P P W P P W P P W P P W P P W P P W P P W P P W P P W P P W P P W P P W P P W P P W P P W P P W P", "substrate_atoms": 84, "positions_from_the_learned_potential_A": [[-3.2, 3.62, 6.52], [-3.2, 1.65, 7.1], [-4.8, 4.68, 7.11], [-3.2, 6.08, 7.54], [-4.8, 4.47, 9.12], [-4.8, 2.49, 9.7], [-3.2, 5.76, 9.63], [-4.8, 0.5, 10.24], [-3.2, 5.27, 11.7], [-3.2, 3.29, 12.29], [-4.8, 0.06, 12.29], [-3.2, 1.31, 12.88], [-4.8, 6.06, 14.35], [-4.8, 4.08, 14.94], [-3.2, 0.85, 14.94], [-4.8, 2.1, 15.53], [-6.4, 0.4, 17.01], [-3.2, 4.88, 17.6], [-4.8, 1.65, 17.6], [-3.2, 2.9, 18.19], [-4.78, 1.22, 19.67], [-4.79, 5.7, 20.26], [-3.18, 2.46, 20.23], [-4.8, 3.71, 20.85], [-6.39, 2.01, 22.19], [-6.28, 0.19, 23.32], [-4.74, 3.23, 22.81], [-3.31, 4.5, 23.32], [-0.0, 3.62, 6.52], [-0.0, 1.65, 7.1], [-1.6, 4.68, 7.11], [-9.6, 6.08, 7.54], [-1.6, 4.47, 9.12], [-1.6, 2.49, 9.7], [-0.0, 5.76, 9.63], [-1.6, 0.5, 10.24], [-0.0, 5.27, 11.7], [-0.0, 3.29, 12.29], [-1.6, 0.06, 12.29], [-0.0, 1.31, 12.88], [-1.6, 6.06, 14.35], [-1.6, 4.08, 14.94], [-0.0, 0.85, 14.94], [-1.6, 2.1, 15.53], [-3.2, 0.4, 17.01], [-0.0, 4.88, 17.6], [-1.6, 1.65, 17.6], [-0.0, 2.9, 18.19], [-1.6, 1.22, 19.67], [-1.59, 5.68, 20.21], [-0.01, 2.44, 20.24], [-1.59, 3.71, 20.83], [-3.18, 2.04, 22.37], [-3.24, 0.04, 22.89], [-1.59, 3.47, 22.89], [-9.47, 4.47, 23.37], [-6.4, 3.62, 6.52], [-6.4, 1.65, 7.1], [-8.0, 4.68, 7.11], [-6.4, 6.08, 7.54], [-8.0, 4.47, 9.12], [-8.0, 2.49, 9.7], [-6.4, 5.76, 9.63], [-8.0, 0.5, 10.24], [-6.4, 5.27, 11.7], [-6.4, 3.29, 12.29], [-8.0, 0.06, 12.29], [-6.4, 1.31, 12.88], [-8.0, 6.06, 14.35], [-8.0, 4.08, 14.94], [-6.4, 0.85, 14.94], [-8.0, 2.1, 15.53], [-9.6, 0.4, 17.01], [-6.4, 4.88, 17.6], [-8.0, 1.65, 17.6], [-6.4, 2.9, 18.19], [-8.01, 1.22, 19.67], [-8.01, 5.7, 20.27], [-6.4, 2.44, 20.22], [-7.99, 3.71, 20.87], [-0.02, 2.03, 22.37], [-0.02, 0.04, 23.0], [-8.06, 3.2, 22.81], [-6.37, 3.52, 24.26], [-4.23, 0.09, 41.48], [-5.44, 4.94, 40.03], [-7.33, 0.09, 40.08], [-4.9, 0.09, 38.3], [-3.06, 1.71, 38.14], [-6.47, 0.09, 36.86], [-4.05, 1.72, 35.81], [-5.46, 0.07, 34.57], [-7.3, 1.68, 34.33], [-4.9, 1.68, 32.76], [-3.06, 0.07, 32.52], [-6.44, 1.72, 31.28], [-4.08, 0.09, 30.23], [-5.46, 4.93, 28.94], [-7.29, 0.1, 28.82], [-4.9, 0.08, 27.03], [-3.03, 1.67, 27.07], [-6.65, 0.05, 25.66], [-9.03, 0.09, 41.48], [-0.64, 4.94, 40.03], [-2.54, 0.09, 40.08], [-0.1, 0.09, 38.3], [-7.86, 1.71, 38.14], [-1.67, 0.09, 36.86], [-8.84, 1.72, 35.81], [-0.66, 0.07, 34.57], [-2.5, 1.68, 34.33], [-0.1, 1.68, 32.76], [-7.85, 0.07, 32.52], [-1.64, 1.72, 31.28], [-8.87, 0.09, 30.24], [-0.67, 4.94, 28.96], [-2.49, 0.08, 28.82], [-0.17, 0.1, 27.03], [-7.87, 1.68, 27.07], [-1.82, 0.09, 25.57], [-4.23, 3.32, 41.48], [-5.44, 1.71, 40.03], [-7.33, 3.32, 40.08], [-4.9, 3.32, 38.3], [-3.06, 4.94, 38.14], [-6.47, 3.32, 36.86], [-4.05, 4.95, 35.81], [-5.46, 3.3, 34.57], [-7.3, 4.91, 34.33], [-4.9, 4.91, 32.76], [-3.06, 3.3, 32.52], [-6.44, 4.95, 31.28], [-4.07, 3.32, 30.22], [-5.46, 1.71, 28.93], [-7.3, 3.31, 28.79], [-4.82, 3.32, 27.04], [-3.01, 4.96, 27.06], [-6.63, 3.37, 25.82], [-9.03, 3.32, 41.48], [-0.64, 1.71, 40.03], [-2.54, 3.32, 40.08], [-0.1, 3.32, 38.3], [-7.86, 4.94, 38.14], [-1.67, 3.32, 36.86], [-8.84, 4.95, 35.81], [-0.66, 3.3, 34.57], [-2.5, 4.91, 34.33], [-0.1, 4.91, 32.76], [-7.85, 3.3, 32.52], [-1.64, 4.95, 31.28], [-8.87, 3.31, 30.23], [-0.67, 1.7, 28.96], [-2.49, 3.31, 28.8], [-0.12, 3.3, 27.04], [-7.89, 4.96, 27.11], [-1.82, 3.29, 25.66]], "relaxed_positions_A": [[-3.2, 3.62, 6.52], [-3.2, 1.65, 7.1], [-4.8, 4.68, 7.11], [-3.2, 6.08, 7.54], [-4.8, 4.47, 9.12], [-4.8, 2.49, 9.7], [-3.2, 5.76, 9.63], [-4.8, 0.5, 10.24], [-3.2, 5.27, 11.7], [-3.2, 3.29, 12.29], [-4.8, 0.06, 12.29], [-3.2, 1.31, 12.88], [-4.8, 6.06, 14.35], [-4.8, 4.08, 14.94], [-3.2, 0.85, 14.94], [-4.8, 2.1, 15.53], [-6.4, 0.4, 17.01], [-3.2, 4.88, 17.6], [-4.8, 1.65, 17.6], [-3.2, 2.9, 18.19], [-4.78, 1.2, 19.65], [-4.78, 5.69, 20.29], [-3.18, 2.44, 20.25], [-4.79, 3.69, 20.86], [-6.38, 1.98, 22.18], [-6.21, 0.26, 23.41], [-4.71, 3.18, 22.84], [-3.29, 4.48, 23.29], [-0.0, 3.62, 6.52], [-0.0, 1.65, 7.1], [-1.6, 4.68, 7.11], [-9.6, 6.08, 7.54], [-1.6, 4.47, 9.12], [-1.6, 2.49, 9.7], [-0.0, 5.76, 9.63], [-1.6, 0.5, 10.24], [0.0, 5.27, 11.7], [0.0, 3.29, 12.29], [-1.6, 0.06, 12.29], [0.0, 1.31, 12.88], [-1.6, 6.06, 14.35], [-1.6, 4.08, 14.94], [0.0, 0.85, 14.94], [-1.6, 2.1, 15.53], [-3.2, 0.4, 17.01], [0.0, 4.88, 17.6], [-1.6, 1.65, 17.6], [0.0, 2.9, 18.19], [-1.59, 1.2, 19.66], [-1.59, 5.68, 20.24], [0.0, 2.43, 20.26], [-1.58, 3.7, 20.81], [-3.15, 2.02, 22.34], [-3.22, 0.02, 22.89], [-1.56, 3.47, 22.88], [-9.45, 4.45, 23.34], [-6.4, 3.62, 6.52], [-6.4, 1.65, 7.1], [-8.0, 4.68, 7.11], [-6.4, 6.08, 7.54], [-8.0, 4.47, 9.12], [-8.0, 2.49, 9.7], [-6.4, 5.76, 9.63], [-8.0, 0.5, 10.24], [-6.4, 5.27, 11.7], [-6.4, 3.29, 12.29], [-8.0, 0.06, 12.29], [-6.4, 1.31, 12.88], [-8.0, 6.06, 14.35], [-8.0, 4.08, 14.94], [-6.4, 0.85, 14.94], [-8.0, 2.1, 15.53], [-9.6, 0.4, 17.01], [-6.4, 4.88, 17.6], [-8.0, 1.65, 17.6], [-6.4, 2.9, 18.19], [-8.01, 1.19, 19.65], [-8.02, 5.67, 20.29], [-6.39, 2.43, 20.23], [-7.99, 3.68, 20.88], [-0.02, 2.0, 22.35], [0.01, 0.01, 22.97], [-8.05, 3.15, 22.87], [-6.32, 3.49, 24.26], [-4.27, 0.06, 41.47], [-5.48, 4.91, 40.02], [-7.38, 0.06, 40.06], [-4.94, 0.06, 38.29], [-3.11, 1.68, 38.13], [-6.51, 0.06, 36.85], [-4.09, 1.69, 35.8], [-5.5, 0.04, 34.56], [-7.34, 1.65, 34.32], [-4.94, 1.65, 32.75], [-3.1, 0.04, 32.51], [-6.48, 1.69, 31.27], [-4.13, 0.05, 30.23], [-5.5, 4.9, 28.94], [-7.36, 0.06, 28.76], [-4.94, 0.05, 27.08], [-3.05, 1.65, 27.03], [-6.64, 0.01, 25.69], [-9.07, 0.06, 41.47], [-0.69, 4.91, 40.02], [-2.58, 0.06, 40.06], [-0.14, 0.06, 38.29], [-7.91, 1.68, 38.13], [-1.71, 0.06, 36.85], [-8.89, 1.69, 35.8], [-0.7, 0.04, 34.56], [-2.54, 1.65, 34.32], [-0.14, 1.65, 32.75], [-7.9, 0.04, 32.51], [-1.68, 1.69, 31.27], [-8.91, 0.05, 30.22], [-0.74, 4.9, 28.94], [-2.57, 0.04, 28.79], [-0.28, 0.08, 27.04], [-7.94, 1.68, 27.0], [-1.89, 0.08, 25.49], [-4.27, 3.29, 41.47], [-5.48, 1.68, 40.02], [-7.38, 3.29, 40.06], [-4.94, 3.29, 38.29], [-3.11, 4.91, 38.13], [-6.51, 3.29, 36.85], [-4.09, 4.92, 35.8], [-5.5, 3.27, 34.56], [-7.34, 4.88, 34.32], [-4.94, 4.88, 32.75], [-3.1, 3.27, 32.51], [-6.48, 4.92, 31.27], [-4.12, 3.29, 30.22], [-5.5, 1.67, 28.93], [-7.36, 3.28, 28.76], [-4.88, 3.28, 27.06], [-3.03, 4.91, 26.99], [-6.66, 3.34, 25.81], [-9.07, 3.29, 41.47], [-0.69, 1.68, 40.02], [-2.58, 3.29, 40.06], [-0.14, 3.29, 38.29], [-7.91, 4.91, 38.13], [-1.71, 3.29, 36.85], [-8.89, 4.92, 35.8], [-0.7, 3.27, 34.56], [-2.54, 4.88, 34.32], [-0.14, 4.88, 32.75], [-7.9, 3.27, 32.51], [-1.68, 4.92, 31.27], [-8.91, 3.29, 30.22], [-0.74, 1.67, 28.95], [-2.56, 3.29, 28.79], [-0.23, 3.27, 27.08], [-7.95, 4.9, 27.04], [-1.84, 3.23, 25.6]], "largest_force_eV_per_A": 0.038}, "notes_on_the_results": {"warnings": ["The joined cell has rearranged, moving an atom of O in AgScO₂ by 1.3 Å, and another search could end elsewhere.", "The crystals have begun to react or mix, and the values include that. These atoms have lost at least half of their shortest bonds to their own crystal, and are bonded to the other: 1 Ag of AgScO₂ (from O to P)."]}, "run_times": ["structure search with the learned potential PET-MAD and D3 (156 atoms): 323 s on 16 vCPUs (AMD EPYC).", "r²SCAN+rVV10 potentials and edges of a bulk crystal in our DFT code (4 atoms): 5 s on 16 vCPUs (AMD EPYC).", "HSE06 band edges of a bulk crystal in our DFT code (4 atoms): 9 s on 16 vCPUs (AMD EPYC).", "r²SCAN+rVV10 relaxation of a slab in our DFT code, 3 runs (72 to 156 atoms): 74 to 859 s each on 16 vCPUs (AMD EPYC, Intel Xeon).", "r²SCAN+rVV10 single point of a slab in our DFT code (156 atoms): 184 s on 60 vCPUs (Intel Xeon).", "r²SCAN+rVV10 single point of a slab in our DFT code, 2 runs (72 to 84 atoms): 42 to 99 s each on 16 vCPUs (AMD EPYC)."]}